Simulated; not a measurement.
{"formula": "YSiF7", "space_group": "P2_1", "property": "Raman spectrum", "method": {"name": "harmonic modes at Γ, from force constants, Born charges and Raman tensors by perturbation theory in r²SCAN, with Placzek's formula for a powder's areas at 532 nm and 300 K, off resonance", "program": "The DFT code, with our own scripts for the modes, their symmetries and their areas", "known_error": "In our tests on 40 insulators, half of 110 measured Raman lines were met within 1.4%, and nine in ten within 7%; the line of largest area was the one that is measured strongest in 8 of 10 crystals (whose spectra we took from memory), and no efficiency was set against a measured one."}, "notes": ["Strongest means of largest area. Widths aren't calculated, and a narrow line may stand taller.", "Only a few kinds of bond are examined in naming a mode's motion, so it may also stretch others.", "The remaining notes are on the crystal's structure and ground state.", "The gap of a halide in r²SCAN is typically 25 to 35% too narrow, by our tests."], "caution": "Some of these results are doubtful; see the notes after them.", "values": {"lines_allowed_by_symmetry": 51, "strongest_line_cm-1": 470, "strongest_line_percent_of_area": 14, "strongest_line_efficiency_1e-9_per_cm_per_sr": 5.9, "total_efficiency_1e-9_per_cm_per_sr": 44, "lines": [{"frequency_cm-1": 47, "symmetry": "A", "area_percent_of_strongest": null, "kinetic_energy_and_motion": "F 98%; turns SiF₆ groups"}, {"frequency_cm-1": 52, "symmetry": "B", "area_percent_of_strongest": 7, "kinetic_energy_and_motion": "F 99%; turns SiF₆ groups"}, {"frequency_cm-1": 95, "symmetry": "B", "area_percent_of_strongest": 2, "kinetic_energy_and_motion": "F 95%; turns SiF₆ groups"}, {"frequency_cm-1": 109, "symmetry": "A", "area_percent_of_strongest": 10, "kinetic_energy_and_motion": "F 46%, Y 43%"}, {"frequency_cm-1": 110, "symmetry": "B", "area_percent_of_strongest": "<1", "kinetic_energy_and_motion": "F 67%, Y 18%; shifts SiF₆ groups"}, {"frequency_cm-1": 120, "symmetry": "A", "area_percent_of_strongest": 12, "kinetic_energy_and_motion": "F 94%; turns SiF₆ groups"}, {"frequency_cm-1": 148, "symmetry": "A", "area_percent_of_strongest": 29, "kinetic_energy_and_motion": "F 74%, Y 24%"}, {"frequency_cm-1": 159, "symmetry": "A", "area_percent_of_strongest": 7, "kinetic_energy_and_motion": "F 92%; turns SiF₆ groups"}, {"frequency_cm-1": 180, "symmetry": "B", "area_percent_of_strongest": 5, "kinetic_energy_and_motion": "F 80%, Y 19%; turns SiF₆ groups"}, {"frequency_cm-1": 180, "symmetry": "A", "area_percent_of_strongest": 14, "kinetic_energy_and_motion": "Y 52%, F 43%"}, {"frequency_cm-1": 186, "symmetry": "B", "area_percent_of_strongest": 10, "kinetic_energy_and_motion": "F 52%, Y 47%"}, {"frequency_cm-1": 188, "symmetry": "A", "area_percent_of_strongest": 16, "kinetic_energy_and_motion": "F 75%; shifts SiF₆ groups"}, {"frequency_cm-1": 194, "symmetry": "B", "area_percent_of_strongest": 4, "kinetic_energy_and_motion": "F 50%, Y 46%"}, {"frequency_cm-1": 205, "symmetry": "A", "area_percent_of_strongest": 11, "kinetic_energy_and_motion": "F 54%, Y 44%"}, {"frequency_cm-1": 214, "symmetry": "B", "area_percent_of_strongest": 3, "kinetic_energy_and_motion": "F 51%, Y 48%; stretches Y–F"}, {"frequency_cm-1": 220, "symmetry": "A", "area_percent_of_strongest": 11, "kinetic_energy_and_motion": "F 95%"}, {"frequency_cm-1": 247, "symmetry": "B", "area_percent_of_strongest": 5, "kinetic_energy_and_motion": "F 92%"}, {"frequency_cm-1": 250, "symmetry": "A", "area_percent_of_strongest": 2, "kinetic_energy_and_motion": "F 96%; bends SiF₆ groups"}, {"frequency_cm-1": 259, "symmetry": "B", "area_percent_of_strongest": 9, "kinetic_energy_and_motion": "F 96%; bends SiF₆ groups"}, {"frequency_cm-1": 262, "symmetry": "A", "area_percent_of_strongest": 20, "kinetic_energy_and_motion": "F 50%, Y 50%; stretches Y–F"}, {"frequency_cm-1": 278, "symmetry": "B", "area_percent_of_strongest": 8, "kinetic_energy_and_motion": "F 89%; bends SiF₆ groups"}, {"frequency_cm-1": 281, "symmetry": "B", "area_percent_of_strongest": 2, "kinetic_energy_and_motion": "F 96%; bends SiF₆ groups"}, {"frequency_cm-1": 284, "symmetry": "A", "area_percent_of_strongest": 11, "kinetic_energy_and_motion": "F 97%; bends SiF₆ groups"}, {"frequency_cm-1": 300, "symmetry": "A", "area_percent_of_strongest": 3, "kinetic_energy_and_motion": "F 96%; bends SiF₆ groups"}, {"frequency_cm-1": 306, "symmetry": "B", "area_percent_of_strongest": 5, "kinetic_energy_and_motion": "F 96%"}, {"frequency_cm-1": 373, "symmetry": "A", "area_percent_of_strongest": 11, "kinetic_energy_and_motion": "F 98%; bends SiF₆ groups"}, {"frequency_cm-1": 379, "symmetry": "A", "area_percent_of_strongest": 8, "kinetic_energy_and_motion": "F 98%; bends SiF₆ groups"}, {"frequency_cm-1": 384, "symmetry": "B", "area_percent_of_strongest": "<1", "kinetic_energy_and_motion": "F 99%; bends SiF₆ groups"}, {"frequency_cm-1": 395, "symmetry": "B", "area_percent_of_strongest": 2, "kinetic_energy_and_motion": "F 99%; bends SiF₆ groups"}, {"frequency_cm-1": 405, "symmetry": "B", "area_percent_of_strongest": 2, "kinetic_energy_and_motion": "F 99%; bends SiF₆ groups"}, {"frequency_cm-1": 406, "symmetry": "A", "area_percent_of_strongest": 11, "kinetic_energy_and_motion": "F 98%; bends SiF₆ groups"}, {"frequency_cm-1": 421, "symmetry": "A", "area_percent_of_strongest": 22, "kinetic_energy_and_motion": "F 97%; bends SiF₆ groups"}, {"frequency_cm-1": 435, "symmetry": "B", "area_percent_of_strongest": 3, "kinetic_energy_and_motion": "F 93%; stretches Y–F"}, {"frequency_cm-1": 470, "symmetry": "A", "area_percent_of_strongest": 100, "kinetic_energy_and_motion": "F 98%; stretches Si–F antisymmetrically"}, {"frequency_cm-1": 481, "symmetry": "B", "area_percent_of_strongest": 90, "kinetic_energy_and_motion": "F 90%; stretches Si–F antisymmetrically"}, {"frequency_cm-1": 484, "symmetry": "A", "area_percent_of_strongest": 14, "kinetic_energy_and_motion": "F 88%; stretches Si–F antisymmetrically"}, {"frequency_cm-1": 488, "symmetry": "B", "area_percent_of_strongest": 18, "kinetic_energy_and_motion": "F 74%, Si 23%; bends SiF₆ groups"}, {"frequency_cm-1": 489, "symmetry": "A", "area_percent_of_strongest": 14, "kinetic_energy_and_motion": "F 77%, Si 20%; bends SiF₆ groups"}, {"frequency_cm-1": 493, "symmetry": "B", "area_percent_of_strongest": 9, "kinetic_energy_and_motion": "F 75%, Si 23%; bends SiF₆ groups"}, {"frequency_cm-1": 502, "symmetry": "B", "area_percent_of_strongest": 27, "kinetic_energy_and_motion": "F 74%, Si 22%; bends SiF₆ groups"}, {"frequency_cm-1": 503, "symmetry": "A", "area_percent_of_strongest": 20, "kinetic_energy_and_motion": "F 80%, Si 16%; bends SiF₆ groups"}, {"frequency_cm-1": 510, "symmetry": "A", "area_percent_of_strongest": 6, "kinetic_energy_and_motion": "F 79%, Si 17%; bends SiF₆ groups"}, {"frequency_cm-1": 591, "symmetry": "B", "area_percent_of_strongest": "<1", "kinetic_energy_and_motion": "F 97%; stretches Si–F antisymmetrically"}, {"frequency_cm-1": 683, "symmetry": "A", "area_percent_of_strongest": 7, "kinetic_energy_and_motion": "Si 54%, F 46%; stretches Si–F antisymmetrically"}, {"frequency_cm-1": 684, "symmetry": "B", "area_percent_of_strongest": 8, "kinetic_energy_and_motion": "Si 50%, F 50%; stretches Si–F antisymmetrically"}, {"frequency_cm-1": 701, "symmetry": "B", "area_percent_of_strongest": 4, "kinetic_energy_and_motion": "F 86%; stretches Si–F"}, {"frequency_cm-1": 713, "symmetry": "A", "area_percent_of_strongest": 81, "kinetic_energy_and_motion": "F 75%, Si 24%; stretches Si–F"}, {"frequency_cm-1": 718, "symmetry": "B", "area_percent_of_strongest": 5, "kinetic_energy_and_motion": "Si 54%, F 45%; stretches Si–F antisymmetrically"}, {"frequency_cm-1": 725, "symmetry": "B", "area_percent_of_strongest": 7, "kinetic_energy_and_motion": "Si 50%, F 50%; stretches Si–F antisymmetrically"}, {"frequency_cm-1": 731, "symmetry": "A", "area_percent_of_strongest": 35, "kinetic_energy_and_motion": "F 59%, Si 40%; stretches Si–F antisymmetrically"}, {"frequency_cm-1": 744, "symmetry": "A", "area_percent_of_strongest": 25, "kinetic_energy_and_motion": "Si 58%, F 41%; stretches Si–F antisymmetrically"}], "optical_modes_by_where_symmetry_allows_them": {"Raman and infrared": "26A + 25B"}, "mean_electronic_permittivity": 2.1}, "structure": {"cell": {"a": 5.729, "b": 5.166, "c": 7.67, "beta": 101.69}, "sites": [["Y", "2a", 0.1661, 0, 0.1877], ["Si", "2a", 0.3053, 0.0175, 0.7191], ["F", "2a", 0.0842, 0.7999, 0.7123], ["F", "2a", 0.105, 0.263, 0.7017], ["F", "2a", 0.0969, 0.6333, 0.0365], ["F", "2a", 0.2646, 0.0054, 0.4958], ["F", "2a", 0.3514, 0.0349, 0.9439], ["F", "2a", 0.485, 0.281, 0.2628], ["F", "2a", 0.48, 0.7413, 0.2801]], "relaxed_in": "r²SCAN", "starting_structure": "a guess, made by putting other elements into another crystal's structure, and relaxing or resizing it with learned potentials"}, "ground_state": {"method": "r²SCAN", "program": "dft", "energy_above_hull_meV_per_atom": 10, "magnetic_order": "none"}, "notes_on_the_results": {"notes": ["Its lines under 50 cm⁻¹ aren't counted among the strongest, in the shares or in the efficiencies. They lie close to the laser's own line, and their areas go nearly as the inverse square of an unsure frequency. As calculated, and in percent of the strongest line above 50 cm⁻¹, the area is 2 at 47 cm⁻¹.", "The line at 481 cm⁻¹ is 90% as strong as the strongest, so a small error could make them change places.", "In the vibration at 470 cm⁻¹, with the largest move of an atom taken as 0.1 Å, the first-order changes of length include −0.08 to +0.09 Å for Si–F (1.68 to 1.70 Å long) and −0.09 to +0.09 Å for Y–F (2.16 to 2.34 Å long, and changing most at 2.31).", "For the three strongest lines above 50 cm⁻¹, the sites with at least 15% of the kinetic energy are: F5 (35%), F6 (28%) and F4 (18%) in the A line at 470 cm⁻¹; F1 (32%), F6 (22%) and F2 (18%) in the B line at 481 cm⁻¹; F1 (25%), Si (24%), F2 (21%) and F5 (17%) in the A line at 713 cm⁻¹. An element's sites are numbered in the structure's order.", "Polar modes are given at their transverse frequencies, with only the Raman area that is scattered within about 15 cm⁻¹ of those. Their longitudinal and oblique waves scatter at other frequencies, up to 849 cm⁻¹, and are left out of the lines, the total and the shares.", "A separate calculation of its harmonic spectrum, by frozen waves, found no imaginary mode at its own wavevectors.", "The remaining notes are on the crystal's structure and ground state.", "The crystal lies 10 meV per atom above another structure of this formula, one built by analogy with a form of YPtF₇, in space group P2_1/c."]}, "run_times": {"this_property": ["r²SCAN DFPT Γ-point phonons, permittivity and Born charges with their ground state (18 atoms, 48 k-points, further k-points of its own for the field's response): 43 s on 16 vCPUs (AMD EPYC).", "r²SCAN DFPT Raman tensors and χ⁽²⁾ with their ground state (18 atoms, 18 k-points, 48-point k-mesh for the density and further k-points of its own for the field's response): 34 s on 16 vCPUs (AMD EPYC).", "Together these used 21 vCPU-minutes."]}}